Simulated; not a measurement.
{"formula": "NaBa3PaO6", "space_group": "R-3c", "property": "phonon spectrum", "method": {"name": "harmonic phonons by finite displacements in r²SCAN", "program": "The DFT code for the forces and phonopy 4.13 for the interpolation, with our own scripts for the force constants and sums", "known_error": "In our tests of r²SCAN on insulators without moments, the highest optical frequency at Γ, without any longitudinal shift, was typically 1.3% from the measured one (91 crystals) and the entropy at 298 K 1.2% (62), with nine in ten within about 6 and 4%, but one soft polar mode was 30% too low."}, "notes": ["The force constants are from frozen waves at 4 distinct wavevectors, on a superlattice that is at least 14 Å across.", "The LO–TO splitting is from Born charges and ε∞ found by perturbation theory with r²SCAN.", "The sums over the modes are given whether or not the crystal survives to each temperature, and leave out anharmonicity and thermal expansion.", "An instability between the calculated wavevectors could be missed, as could a weak one to a uniform strain.", "The Debye temperature is that of a Debye spectrum with the same mean frequency, and can lie far from the usual one, which rests on the sound waves.", "The dispersion's lines are in the reciprocal axes of the conventional cell, and run from Γ up to the wave that doubles the primitive cell. A point with * is interpolated, which is least sure for the lowest branches, and can make a real mode imaginary. At ζ = 0 the longitudinal modes have their shift for that direction.", "Wavevectors q are in the reciprocal axes of the conventional cell.", "The vibrations are calculated without spin–orbit coupling, which can shift them with such heavy atoms.", "The remaining notes are on the crystal's structure and ground state.", "Few compounds of Pa have been made, so a missing competing phase is likelier than usual.", "Where empty 5f levels set the gap, that in r²SCAN can be far narrower than a hybrid functional's, and we haven't tested it against measurement.", "With spin–orbit coupling a gap in r²SCAN is usually too narrow, so it needn't be nearer the real one than the gap without."], "values": {"has_imaginary_modes": false, "highest_frequency_cm-1": 661, "optical_frequencies_at_gamma_cm-1": [72, 72, 72, 80, 84, 84, 86, 87, 88, 88, 105, 105, 109, 110, 110, 116, 116, 127, 131, 133, 138, 138, 141, 141, 149, 149, 150, 150, 152, 152, 173, 175, 206, 206, 227, 227, 227, 228, 244, 244, 248, 272, 274, 286, 286, 292, 292, 298, 298, 314, 323, 392, 392, 409, 409, 412, 460, 460, 460, 466, 466, 651, 651], "frequencies_at_zone_boundary_cm-1": {"q = (1/2, 0, 1/2)": [47, 47, 56, 56, 71, 71, 82, 82, 85, 85, 92, 92, 95, 95, 99, 99, 104, 104, 118, 118, 129, 129, 136, 136, 137, 137, 141, 141, 153, 153, 154, 154, 160, 160, 206, 206, 218, 218, 231, 231, 241, 241, 250, 250, 265, 265, 276, 276, 293, 293, 314, 314, 316, 316, 392, 392, 409, 409, 446, 446, 453, 453, 541, 541, 655, 655], "q = (0, 1/2, 1)": [53, 57, 57, 65, 67, 73, 76, 78, 81, 82, 83, 85, 94, 99, 104, 113, 113, 114, 117, 122, 126, 126, 127, 129, 132, 137, 138, 141, 143, 145, 147, 151, 164, 180, 198, 199, 221, 227, 230, 234, 238, 241, 249, 259, 267, 268, 274, 277, 284, 291, 291, 294, 319, 347, 366, 380, 414, 418, 432, 461, 465, 471, 519, 555, 655, 660], "q = (0, 0, 3/2)": [61, 61, 70, 70, 70, 70, 84, 84, 84, 84, 92, 92, 92, 92, 94, 94, 121, 121, 123, 123, 125, 125, 125, 125, 138, 138, 138, 138, 141, 141, 146, 146, 146, 146, 223, 223, 223, 223, 235, 235, 244, 244, 249, 249, 249, 249, 270, 270, 294, 294, 294, 294, 322, 322, 384, 384, 384, 384, 471, 471, 506, 506, 506, 506, 660, 660]}, "dispersion_cm-1": {"(ζ, 0, 0)": {"ζ = 0": [0, 0, 0, 72, 72, 73, 80, 84, 84, 86, 87, 88, 88, 105, 105, 109, 110, 110, 116, 118, 127, 131, 133, 138, 140, 141, 149, 149, 150, 150, 152, 152, 171, 173, 175, 206, 206, 227, 227, 228, 239, 244, 248, 255, 272, 274, 286, 286, 292, 298, 298, 314, 323, 334, 392, 392, 409, 412, 419, 460, 460, 466, 466, 585, 651, 651], "ζ = 3/4*": [52, 55, 58, 61, 69, 74, 78, 78, 83, 84, 86, 87, 97, 99, 100, 104, 110, 111, 118, 122, 123, 125, 128, 132, 134, 138, 138, 142, 145, 147, 148, 151, 157, 167, 204, 215, 217, 229, 234, 235, 237, 237, 249, 251, 254, 271, 274, 281, 285, 294, 296, 304, 313, 338, 367, 375, 409, 416, 430, 454, 474, 492, 520, 546, 655, 660], "ζ = 3/2": [53, 57, 57, 65, 67, 73, 76, 78, 81, 82, 83, 85, 94, 99, 104, 113, 113, 114, 117, 122, 126, 126, 127, 129, 132, 137, 138, 141, 143, 145, 147, 151, 164, 180, 198, 199, 221, 227, 230, 234, 238, 241, 249, 259, 267, 268, 274, 277, 284, 291, 291, 294, 319, 347, 366, 380, 414, 418, 432, 461, 465, 471, 519, 555, 655, 660]}, "(ζ, ζ, 0)": {"ζ = 0": [0, 0, 0, 72, 72, 73, 80, 84, 84, 86, 87, 88, 88, 105, 105, 109, 110, 110, 116, 118, 127, 131, 133, 138, 140, 141, 149, 149, 150, 150, 152, 152, 171, 173, 175, 206, 206, 227, 227, 228, 239, 244, 248, 255, 272, 274, 286, 286, 292, 298, 298, 314, 323, 334, 392, 392, 409, 412, 419, 460, 460, 466, 466, 585, 651, 651], "ζ = 1/3*": [43, 44, 64, 67, 69, 72, 77, 80, 82, 86, 87, 89, 94, 95, 96, 103, 112, 115, 119, 126, 127, 128, 130, 134, 137, 137, 139, 143, 143, 146, 149, 159, 159, 172, 201, 205, 213, 224, 229, 234, 239, 242, 246, 251, 265, 272, 274, 277, 284, 296, 296, 305, 319, 346, 370, 383, 413, 417, 429, 456, 459, 473, 509, 562, 653, 659], "ζ = 1/2": [53, 57, 57, 65, 67, 73, 76, 78, 81, 82, 83, 85, 94, 99, 104, 113, 113, 114, 117, 122, 126, 126, 127, 129, 132, 137, 138, 141, 143, 145, 147, 151, 164, 180, 198, 199, 221, 227, 230, 234, 238, 241, 249, 259, 267, 268, 274, 277, 284, 291, 291, 294, 319, 347, 366, 380, 414, 418, 432, 461, 465, 471, 519, 555, 655, 660]}, "(0, 0, ζ)": {"ζ = 0": [0, 0, 0, 72, 72, 77, 80, 84, 84, 86, 87, 88, 88, 105, 105, 110, 110, 116, 116, 121, 127, 131, 133, 138, 138, 141, 141, 149, 149, 150, 150, 152, 152, 175, 175, 206, 206, 227, 227, 227, 244, 244, 248, 272, 273, 274, 286, 286, 292, 292, 298, 298, 314, 323, 392, 392, 409, 409, 460, 460, 460, 466, 466, 577, 651, 651], "ζ = 3/4*": [41, 41, 62, 70, 72, 72, 74, 74, 82, 82, 85, 91, 93, 98, 98, 106, 106, 113, 117, 121, 121, 126, 126, 136, 138, 138, 140, 142, 142, 147, 148, 148, 159, 159, 208, 214, 214, 230, 230, 237, 237, 237, 241, 256, 269, 269, 281, 285, 285, 288, 301, 307, 307, 329, 374, 374, 421, 421, 433, 444, 444, 515, 515, 548, 652, 658], "ζ = 3/2": [61, 61, 70, 70, 70, 70, 84, 84, 84, 84, 92, 92, 92, 92, 94, 94, 121, 121, 123, 123, 125, 125, 125, 125, 138, 138, 138, 138, 141, 141, 146, 146, 146, 146, 223, 223, 223, 223, 235, 235, 244, 244, 249, 249, 249, 249, 270, 270, 294, 294, 294, 294, 322, 322, 384, 384, 384, 384, 471, 471, 506, 506, 506, 506, 660, 660]}}, "density_of_states": {"bin_width_cm-1": 40, "percent_of_modes": [1, 10, 17, 21, 2, 11, 10, 8, 1, 3, 4, 4, 2, 2, 0, 0, 3]}, "mean_frequency_cm-1": 223, "mean_frequency_by_element_cm-1": {"Na": 174, "Ba": 102, "Pa": 151, "O": 304}, "debye_temperature_of_the_mean_frequency_K": 428, "widest_gap_cm-1": 66, "branch_groups": [{"branches": 54, "range_cm-1": [0, 347], "kinetic_energy_percent": {"O": 46, "Ba": 33, "Na": 11, "Pa": 10}}, {"branches": 10, "range_cm-1": [366, 585], "kinetic_energy_percent": {"O": 94}}, {"branches": 2, "range_cm-1": [651, 661], "kinetic_energy_percent": {"O": 99}}], "zero_point_energy_meV_per_atom": 41.5, "vibrational_free_energy_meV_per_atom": {"50 K": 41, "100 K": 38, "200 K": 21, "298 K": -6, "600 K": -128, "1000 K": -348}, "vibrational_entropy_J_per_K_mol_atoms": {"50 K": 3.3, "100 K": 10.1, "200 K": 21.7, "298 K": 30.1, "600 K": 46.4, "1000 K": 58.8}, "isochoric_heat_capacity_J_per_K_mol_atoms": {"50 K": 6.5, "100 K": 13.4, "200 K": 19.7, "298 K": 22.1, "600 K": 24.1, "1000 K": 24.6}, "isochoric_specific_heat_at_298_K_J_per_g_K": 0.319, "mean_on_site_force_constant_N_per_m": {"Na": 48, "Ba": 99, "Pa": 483, "O": 107}, "rms_displacement_along_one_axis_at_298_K_Å": {"Na": 0.132, "Ba": 0.091, "Pa": 0.069, "O": 0.115}, "rms_displacement_along_one_axis_at_0_K_Å": {"Na": 0.07, "Ba": 0.037, "Pa": 0.027, "O": 0.067}, "rms_displacement_by_axis_at_298_K_Å": {"Na": {"c": 0.093, "perpendicular to c": 0.148}, "Ba": {"c": 0.089, "perpendicular to c": 0.091}, "Pa": {"c": 0.068, "perpendicular to c": 0.07}, "O": {"c": 0.108, "perpendicular to c": 0.118}}}, "structure": {"cell": {"a": 10.667, "c": 12.235}, "sites": [["Na", "6a", 0, 0, 0.25], ["Ba", "18e", 0.3436, 0, 0.25], ["Pa", "6b", 0, 0, 0], ["O", "36f", 0.029, 0.1805, 0.3971]], "relaxed_in": "r²SCAN", "starting_structure": "a guess, made by putting other elements into another crystal's structure, and relaxing or resizing it with learned potentials"}, "ground_state": {"method": "r²SCAN", "program": "dft", "energy_above_hull_meV_per_atom": 0, "magnetic_order": "none"}, "notes_on_the_results": {"notes": ["The optical frequencies at Γ are without the shift of the longitudinal modes, which takes none above the highest.", "The zone's boundary is listed only where a wave doubles the cell. The softest mode there has 59% of its kinetic energy on Ba, 26% on Pa and 13% on O, and moves the atoms mostly perpendicular to c."]}, "run_times": {"this_property": ["r²SCAN single point, 15 runs (22 atoms, 32 k-points): 23 to 68 s each on 4 vCPUs (Intel Xeon), summing to 11 min.", "r²SCAN single point, 42 runs (44 atoms, 16 k-points): 19 to 47 s each on 16 vCPUs, summing to 19 min.", "r²SCAN DFPT permittivity and Born charges with their ground state (22 atoms, 3×3×3 k-mesh, 4×4×4 k-mesh for the field's response in a reduced basis): 2.6 min on 16 vCPUs (Intel Xeon).", "phonopy, phonon spectrum and thermal properties from given force constants (22 atoms): 7 s on 4 vCPUs (Intel Xeon).", "phonopy, phonon density of states from given force constants (22 atoms): 2 s on 4 vCPUs (Intel Xeon).", "phonopy, phonon dispersion from given force constants (22 atoms): 3 s on 4 vCPUs (Intel Xeon).", "Together these used 6.5 vCPU-hours."]}}